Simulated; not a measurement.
{"material": "F-43m YPtSb(110) on C2/m In₂Si₂O₇(010)", "family": "junctions of semiconductors and insulators", "design": {"substrate": "In2Si2O7", "film": "YPtSb", "fit": 1}, "method": "One abrupt interface between two stoichiometric slabs in vacuum, at 0 K, with the film strained to the substrate. Indices are on the axes of each space group's standard setting. Each crystal was relaxed beforehand in r²SCAN+rVV10 in VASP. The learned potential PET-MAD ranked its faces and endings, and with D3 chose the arrangement, and but for magnetic metals and some other magnets set the film's thinning and inner displacements and each slab's far face, which DFT holds as they are. r²SCAN+rVV10 in our DFT code (PAW, 480 eV, dipole correction) relaxed up to 6 Å on each side of the interface, and the same atoms of each slab alone, for up to three pairs of endings. The values are those of the pair with the highest work of separation less the cost of its two cuts, which is the potential's. Band edges are those of the unstrained bulk crystals in HSE06, plus any spin–orbit shift from r²SCAN in VASP, lined up by the atoms' potentials in each slab's middle, and followed to the interface along any field there.", "check_against_measurements": {"summary": "The valence offsets were compared with published measurements on 103 pairs, whatever face was measured, and the conduction offsets on 40, many of them derived from measured gaps. They were 0.91 and 0.93 eV off (root mean square). Half of the valence offsets were within 0.38 eV, but 19 missed by over 1 eV, and the worst by 3.9 eV. Sorted afterwards, those with a face that is said to be made neutral by a partly filled plane, or with a warning of a field, did no better than predicting no change, and those with a gap of over 6 eV were about 1.2 eV off. The work and the dipole are unchecked. About a fifth of the library was added after this comparison: most of its magnets, ordered alloys and semimetals, every crystal of over 24 atoms, and those with Pr, Nd or a noble gas.", "properties": {"valence offset": {"bar": "missed, with a mean error in a change of 0.92 eV, against a bar of 0.35 and 1.76 for predicting no change", "least_change_taken_as_resolved": "0.95 eV"}, "conduction offset": {"bar": "missed, with a mean error in a change of 0.70 eV, against a bar of 0.35 and 1.42 for predicting no change", "least_change_taken_as_resolved": "0.95 eV"}}}, "known_limit": "Our DFT code often warns that a k-mesh, which is shifted off Γ, lacks the crystal's symmetry. For 107 bulk crystals with that warning, the HSE06 gaps were within 0.1 eV of VASP's. Its effect on the slabs is untested.", "warnings": ["Nothing tests whether the two crystals would react, or whether this interface could be grown. Other faces, endings or oxygen contents can give very different values."], "substrate": {"formula": "In2Si2O7", "space_group": "C2/m", "lattice_lengths_A": [6.643, 8.621, 4.704], "face": "(010)", "cells_in_the_ending": 1, "outer_planes_before_relaxing": "In, O₂ at 0.3 Å, Si₂O₃ at 1.7 Å", "hse06_gap_eV": 4.78, "r2scan_rvv10_gap_without_spin_orbit_coupling_eV": 3.6, "spin_orbit_coupling_included": true, "bare_ionisation_energy_eV": 7.86, "bare_electron_affinity_eV": 3.08}, "film": {"formula": "YPtSb", "space_group": "F-43m", "lattice_lengths_A": [6.566, 6.566, 6.566], "face": "(110)", "cells_in_the_ending": 1, "outer_planes_before_relaxing": "YPtSb, YPtSb at 2.3 Å", "note": "The lattice lengths are the unstrained crystal's, and the bare levels the strained film's.", "hse06_gap_eV": 0.64, "r2scan_rvv10_gap_without_spin_orbit_coupling_eV": 0.53, "spin_orbit_coupling_included": true, "bare_ionisation_energy_eV": 3.67, "bare_electron_affinity_eV": 3.03}, "fit": "3 cells of YPtSb(110) on 3 of In₂Si₂O₇(010), with [1-10] along [001], in 91.4 Å² and 255 atoms; the film is strained by +1.5% and −1.5% in the plane and +0.2% along its normal", "values": {"valence_offset_eV": 3.85, "conduction_offset_eV": -0.28, "work_of_separation_J_per_m2": 2.14, "shortest_distance_across_A": 2.11, "interface_dipole_eV": -0.34, "alignment": "straddling (type I), with the lower conduction edge in YPtSb and the higher valence edge in YPtSb"}, "standard_errors": {}, "definitions": {"valence_offset_eV": "The film's valence edge less the substrate's.", "conduction_offset_eV": "The film's conduction edge less the substrate's.", "work_of_separation_J_per_m2": "The energy to part the interface into two relaxed slabs, with the film still strained.", "shortest_distance_across_A": "The shortest distance between an atom of the substrate and one of the film.", "interface_dipole_eV": "How far joining raises the film's levels against the substrate's, from where a common vacuum level puts them."}, "search": ["the learned potential PET-MAD, with D3's dispersion, relaxed 32 placings, and has a work of separation of 2.25 J/m² for this one", "In₂Si₂O₇ ends, before relaxing and in one cell of its face, in In, O₂ at 0.3 Å, Si₂O₃ at 1.7 Å", "YPtSb ends, before relaxing and in one cell of its face, in YPtSb, YPtSb at 2.3 Å"], "other_endings": [], "bonding": "shortest distance across 2.11 Å (Y–O, the film's atom first); contacts within 1.17 times their covalent radii and 0.7 Å of both atoms' shortest: Y–O 5.5 per nm² at 2.11–2.36 Å, Sb–In 3.3 per nm² at 2.62–2.96 Å, Pt–In 2.2 per nm² at 2.64–2.81 Å", "structure": {"cell_A": [[4.704, 0.0, 0.0], [0.298, 19.437, 0.0], [0.0, 0.0, 57.6]], "symbols": "In O O Si Si O O O O O In In O O Si Si O O O O O In In O O Si Si O O O O O In In O O Si Si O O O O O In In O O Si Si O O O O O In In O O Si Si O O O O O In In O O Si Si O O O O O In In O O Si Si O O O O O In In O O Si Si O O O O O In In O O Si Si O O O O O In In O O Si Si O O O O O In In O O Si Si O O O O O In In O O Si Si O O O O O In In O O Si Si O O O O O In In O O Si Si O O O O O In Y Pt Sb Y Pt Sb Y Pt Sb Y Pt Sb Y Pt Sb Y Pt Sb Y Pt Sb Y Pt Sb Y Pt Sb Y Pt Sb Y Pt Sb Y Pt Sb Y Pt Sb Y Pt Sb Y Pt Sb Y Pt Sb Y Pt Sb Y Pt Sb Y Pt Sb Y Pt Sb Y Pt Sb Y Pt Sb Y Pt Sb Y Pt Sb Y Pt Sb Y Pt Sb Y Pt Sb Y Pt Sb Y Pt Sb Y Pt Sb", "substrate_atoms": 165, "positions_from_the_learned_potential_A": [[3.97, 3.24, 7.25], [0.71, 1.8, 7.14], [2.52, 4.68, 7.14], [1.68, 5.08, 8.49], [1.56, 1.4, 8.49], [2.35, 0.0, 8.25], [0.44, 4.04, 8.77], [2.79, 2.44, 8.77], [2.6, 5.06, 9.85], [0.63, 1.42, 9.85], [3.97, 3.24, 10.34], [4.7, 0.0, 11.26], [4.64, 4.77, 11.61], [3.3, 1.71, 11.61], [2.36, 1.81, 12.94], [0.87, 4.67, 12.94], [1.62, 3.24, 12.94], [1.17, 0.71, 12.94], [2.07, 5.77, 12.94], [3.29, 1.72, 14.29], [4.65, 4.76, 14.29], [0.0, 0.0, 14.6], [3.97, 3.24, 15.59], [0.68, 1.52, 15.91], [2.55, 4.96, 15.91], [1.63, 5.05, 17.25], [1.61, 1.43, 17.25], [2.35, 0.0, 17.25], [0.43, 3.95, 17.25], [2.8, 2.53, 17.25], [2.55, 4.96, 18.6], [0.68, 1.52, 18.6], [3.97, 3.24, 18.91], [0.0, 0.0, 19.9], [4.65, 4.76, 20.22], [3.29, 1.72, 20.22], [2.36, 1.81, 21.56], [0.87, 4.67, 21.56], [1.62, 3.24, 21.56], [1.17, 0.71, 21.56], [2.07, 5.77, 21.56], [3.29, 1.73, 22.91], [4.67, 4.78, 22.91], [0.02, 0.02, 23.23], [3.98, 3.27, 24.19], [0.66, 1.67, 24.51], [2.66, 4.95, 24.59], [1.6, 5.15, 25.81], [1.74, 1.36, 25.68], [0.68, 6.39, 25.35], [0.56, 3.9, 25.89], [3.0, 2.38, 25.89], [2.26, 5.47, 27.24], [1.12, 1.18, 27.21], [4.48, 2.86, 27.49], [2.5, 9.72, 7.25], [3.95, 8.28, 7.14], [1.05, 11.16, 7.14], [0.21, 11.56, 8.49], [4.79, 7.88, 8.49], [0.88, 6.48, 8.25], [3.68, 10.52, 8.77], [1.32, 8.92, 8.77], [1.13, 11.54, 9.85], [3.87, 7.9, 9.85], [2.5, 9.72, 10.34], [3.23, 6.48, 11.26], [3.17, 11.24, 11.61], [1.83, 8.19, 11.61], [0.89, 8.29, 12.94], [4.11, 11.15, 12.94], [4.85, 9.72, 12.94], [4.4, 7.19, 12.94], [0.6, 12.25, 12.94], [1.82, 8.19, 14.29], [3.19, 11.24, 14.29], [3.24, 6.48, 14.6], [2.5, 9.72, 15.59], [3.92, 8.0, 15.91], [1.08, 11.43, 15.91], [4.86, 11.53, 17.25], [0.14, 7.91, 17.25], [0.88, 6.48, 17.25], [3.67, 10.43, 17.25], [1.33, 9.01, 17.25], [1.08, 11.43, 18.6], [3.92, 8.0, 18.6], [2.5, 9.72, 18.91], [3.24, 6.48, 19.9], [3.19, 11.24, 20.22], [1.82, 8.19, 20.22], [0.89, 8.29, 21.56], [4.11, 11.15, 21.56], [4.85, 9.72, 21.56], [4.4, 7.19, 21.56], [0.6, 12.25, 21.56], [1.79, 8.2, 22.91], [3.19, 11.27, 22.92], [3.24, 6.48, 23.21], [2.46, 9.75, 24.15], [3.79, 8.09, 24.52], [1.12, 11.5, 24.66], [0.18, 11.52, 25.99], [4.78, 7.82, 25.77], [4.11, 12.93, 26.16], [3.68, 10.42, 25.86], [1.32, 8.88, 25.8], [1.07, 11.29, 27.35], [4.06, 7.78, 27.23], [2.51, 9.52, 27.35], [1.03, 16.2, 7.25], [2.48, 14.76, 7.14], [4.29, 17.64, 7.14], [3.44, 18.04, 8.49], [3.32, 14.36, 8.49], [4.12, 12.96, 8.25], [2.21, 17.0, 8.77], [4.56, 15.4, 8.77], [4.37, 18.01, 9.85], [2.4, 14.38, 9.85], [1.03, 16.2, 10.34], [1.77, 12.96, 11.26], [1.7, 17.72, 11.61], [0.36, 14.67, 11.61], [4.13, 14.77, 12.94], [2.64, 17.63, 12.94], [3.38, 16.2, 12.94], [2.94, 13.67, 12.94], [3.83, 18.73, 12.94], [0.35, 14.67, 14.29], [1.72, 17.72, 14.29], [1.77, 12.96, 14.6], [1.03, 16.2, 15.59], [2.45, 14.48, 15.91], [4.32, 17.91, 15.91], [3.4, 18.01, 17.25], [3.37, 14.39, 17.25], [4.12, 12.96, 17.25], [2.2, 16.91, 17.25], [4.57, 15.49, 17.25], [4.32, 17.91, 18.6], [2.45, 14.48, 18.6], [1.03, 16.2, 18.91], [1.77, 12.96, 19.9], [1.72, 17.72, 20.22], [0.35, 14.67, 20.22], [4.13, 14.77, 21.56], [2.64, 17.63, 21.56], [3.38, 16.2, 21.56], [2.94, 13.67, 21.56], [3.83, 18.73, 21.56], [0.33, 14.65, 22.93], [1.71, 17.69, 22.9], [1.76, 12.96, 23.2], [1.01, 16.17, 24.19], [2.47, 14.42, 24.55], [4.44, 17.87, 24.6], [3.28, 18.11, 25.72], [3.34, 14.35, 25.92], [2.52, 19.38, 25.08], [2.19, 16.89, 25.83], [4.54, 15.45, 25.94], [3.74, 18.52, 27.2], [2.34, 14.37, 27.22], [1.07, 16.17, 27.49], [0.66, 16.09, 50.35], [3.0, 14.43, 50.17], [0.74, 19.34, 50.46], [3.06, 19.31, 48.03], [0.69, 17.68, 48.05], [3.03, 16.11, 48.03], [0.66, 16.09, 45.72], [3.0, 14.48, 45.71], [0.72, 19.34, 45.72], [2.96, 12.85, 43.39], [0.7, 17.72, 43.39], [3.03, 16.1, 43.39], [0.66, 16.09, 41.06], [3.0, 14.48, 41.06], [0.72, 19.34, 41.06], [3.06, 19.33, 38.73], [0.7, 17.72, 38.73], [3.03, 16.1, 38.73], [0.66, 16.09, 36.41], [3.0, 14.48, 36.41], [0.62, 12.86, 36.41], [3.06, 19.33, 34.08], [0.7, 17.72, 34.08], [3.03, 16.1, 34.08], [0.68, 15.99, 31.91], [2.98, 14.37, 31.67], [0.7, 19.3, 31.69], [2.42, 0.05, 28.79], [0.75, 17.57, 29.65], [3.13, 16.27, 29.74], [0.57, 9.61, 50.35], [2.9, 7.95, 50.17], [0.64, 12.86, 50.46], [2.96, 12.83, 48.03], [0.59, 11.2, 48.05], [2.93, 9.63, 48.03], [0.56, 9.61, 45.72], [2.9, 8.0, 45.71], [0.62, 12.86, 45.72], [2.86, 6.37, 43.39], [0.6, 11.24, 43.39], [2.93, 9.62, 43.39], [0.56, 9.61, 41.06], [2.9, 8.0, 41.06], [0.62, 12.86, 41.06], [2.96, 12.85, 38.73], [0.6, 11.24, 38.73], [2.93, 9.62, 38.73], [0.56, 9.61, 36.41], [2.9, 8.0, 36.41], [0.53, 6.38, 36.41], [2.96, 12.85, 34.08], [0.6, 11.24, 34.08], [2.93, 9.62, 34.08], [0.57, 9.54, 31.85], [2.93, 7.84, 31.62], [0.59, 12.85, 31.74], [2.81, 13.1, 28.98], [0.52, 11.47, 29.55], [2.91, 9.98, 29.92], [0.47, 3.13, 50.35], [2.8, 1.47, 50.17], [0.54, 6.38, 50.46], [2.86, 6.35, 48.03], [0.49, 4.73, 48.05], [2.83, 3.15, 48.03], [0.46, 3.13, 45.72], [2.8, 1.52, 45.71], [0.53, 6.38, 45.72], [3.06, 19.33, 43.39], [0.5, 4.76, 43.39], [2.83, 3.14, 43.39], [0.46, 3.13, 41.06], [2.8, 1.52, 41.06], [0.53, 6.38, 41.06], [2.86, 6.37, 38.73], [0.5, 4.76, 38.73], [2.83, 3.14, 38.73], [0.46, 3.13, 36.41], [2.8, 1.52, 36.41], [0.72, 19.34, 36.41], [2.86, 6.37, 34.08], [0.5, 4.76, 34.08], [2.83, 3.14, 34.08], [0.43, 3.02, 31.88], [2.76, 1.36, 31.64], [0.58, 6.34, 31.64], [3.18, 6.47, 28.83], [0.5, 4.54, 29.59], [2.79, 3.21, 29.68]], "relaxed_positions_A": [[3.97, 3.24, 7.25], [0.71, 1.8, 7.14], [2.52, 4.68, 7.14], [1.68, 5.08, 8.49], [1.56, 1.4, 8.49], [2.35, 0.0, 8.25], [0.44, 4.04, 8.77], [2.79, 2.44, 8.77], [2.6, 5.06, 9.85], [0.63, 1.42, 9.85], [3.97, 3.24, 10.34], [4.7, 0.0, 11.26], [4.64, 4.77, 11.61], [3.3, 1.71, 11.61], [2.36, 1.81, 12.94], [0.87, 4.67, 12.94], [1.62, 3.24, 12.94], [1.17, 0.71, 12.94], [2.07, 5.77, 12.94], [3.29, 1.72, 14.29], [4.65, 4.76, 14.29], [0.0, 0.0, 14.6], [3.97, 3.24, 15.59], [0.68, 1.52, 15.91], [2.55, 4.96, 15.91], [1.63, 5.05, 17.25], [1.61, 1.43, 17.25], [2.35, 0.0, 17.25], [0.43, 3.95, 17.25], [2.8, 2.53, 17.25], [2.55, 4.96, 18.6], [0.68, 1.52, 18.6], [3.97, 3.24, 18.91], [0.0, 0.0, 19.9], [4.65, 4.76, 20.22], [3.29, 1.72, 20.22], [2.36, 1.81, 21.56], [0.87, 4.67, 21.56], [1.62, 3.24, 21.56], [1.17, 0.71, 21.56], [2.07, 5.77, 21.56], [3.3, 1.73, 22.9], [4.66, 4.77, 22.9], [0.02, 0.01, 23.25], [3.99, 3.27, 24.22], [0.67, 1.65, 24.51], [2.66, 4.95, 24.61], [1.59, 5.15, 25.84], [1.76, 1.35, 25.69], [0.67, 6.37, 25.33], [0.57, 3.89, 25.91], [3.0, 2.37, 25.88], [2.23, 5.49, 27.27], [1.14, 1.14, 27.22], [4.5, 2.82, 27.53], [2.5, 9.72, 7.25], [3.95, 8.28, 7.14], [1.05, 11.16, 7.14], [0.21, 11.56, 8.49], [4.79, 7.88, 8.49], [0.88, 6.48, 8.25], [3.68, 10.52, 8.77], [1.32, 8.92, 8.77], [1.13, 11.54, 9.85], [3.87, 7.9, 9.85], [2.5, 9.72, 10.34], [3.23, 6.48, 11.26], [3.17, 11.24, 11.61], [1.83, 8.19, 11.61], [0.89, 8.29, 12.94], [4.11, 11.15, 12.94], [4.85, 9.72, 12.94], [4.4, 7.19, 12.94], [0.6, 12.25, 12.94], [1.82, 8.19, 14.29], [3.19, 11.24, 14.29], [3.24, 6.48, 14.6], [2.5, 9.72, 15.59], [3.92, 8.0, 15.91], [1.08, 11.43, 15.91], [4.86, 11.53, 17.25], [0.14, 7.91, 17.25], [0.88, 6.48, 17.25], [3.67, 10.43, 17.25], [1.33, 9.01, 17.25], [1.08, 11.43, 18.6], [3.92, 8.0, 18.6], [2.5, 9.72, 18.91], [3.24, 6.48, 19.9], [3.19, 11.24, 20.22], [1.82, 8.19, 20.22], [0.89, 8.29, 21.56], [4.11, 11.15, 21.56], [4.85, 9.72, 21.56], [4.4, 7.19, 21.56], [0.6, 12.25, 21.56], [1.8, 8.19, 22.9], [3.19, 11.26, 22.91], [3.24, 6.47, 23.23], [2.47, 9.74, 24.16], [3.8, 8.08, 24.51], [1.11, 11.44, 24.57], [0.19, 11.51, 25.93], [4.79, 7.81, 25.77], [4.14, 12.93, 25.94], [3.69, 10.42, 25.85], [1.33, 8.85, 25.79], [1.11, 11.36, 27.27], [4.06, 7.78, 27.23], [2.46, 9.59, 27.34], [1.03, 16.2, 7.25], [2.48, 14.76, 7.14], [4.29, 17.64, 7.14], [3.44, 18.04, 8.49], [3.32, 14.36, 8.49], [4.12, 12.96, 8.25], [2.21, 17.0, 8.77], [4.56, 15.4, 8.77], [4.37, 18.01, 9.85], [2.4, 14.38, 9.85], [1.03, 16.2, 10.34], [1.77, 12.96, 11.26], [1.7, 17.72, 11.61], [0.36, 14.67, 11.61], [4.13, 14.77, 12.94], [2.64, 17.63, 12.94], [3.38, 16.2, 12.94], [2.94, 13.67, 12.94], [3.83, 18.73, 12.94], [0.35, 14.67, 14.29], [1.72, 17.72, 14.29], [1.77, 12.96, 14.6], [1.03, 16.2, 15.59], [2.45, 14.48, 15.91], [4.32, 17.91, 15.91], [3.4, 18.01, 17.25], [3.37, 14.39, 17.25], [4.12, 12.96, 17.25], [2.2, 16.91, 17.25], [4.57, 15.49, 17.25], [4.32, 17.91, 18.6], [2.45, 14.48, 18.6], [1.03, 16.2, 18.91], [1.77, 12.96, 19.9], [1.72, 17.72, 20.22], [0.35, 14.67, 20.22], [4.13, 14.77, 21.56], [2.64, 17.63, 21.56], [3.38, 16.2, 21.56], [2.94, 13.67, 21.56], [3.83, 18.73, 21.56], [0.34, 14.65, 22.92], [1.7, 17.69, 22.89], [1.76, 12.95, 23.22], [1.02, 16.17, 24.21], [2.47, 14.47, 24.51], [4.43, 17.86, 24.6], [3.29, 18.09, 25.75], [3.34, 14.33, 25.88], [2.54, 19.36, 25.09], [2.18, 16.89, 25.86], [4.52, 15.46, 25.94], [3.77, 18.52, 27.23], [2.34, 14.29, 27.16], [1.08, 16.08, 27.52], [0.65, 16.14, 50.34], [2.99, 14.47, 50.17], [0.72, 19.38, 50.45], [3.05, 19.35, 48.03], [0.68, 17.73, 48.05], [3.02, 16.16, 48.03], [0.65, 16.14, 45.71], [2.99, 14.53, 45.71], [0.71, 19.39, 45.71], [2.95, 12.9, 43.38], [0.69, 17.77, 43.38], [3.01, 16.15, 43.38], [0.65, 16.14, 41.06], [2.99, 14.53, 41.06], [0.71, 19.39, 41.06], [3.05, 19.38, 38.73], [0.69, 17.77, 38.73], [3.01, 16.15, 38.73], [0.65, 16.14, 36.4], [2.99, 14.53, 36.4], [0.61, 12.91, 36.4], [3.05, 19.38, 34.08], [0.69, 17.77, 34.08], [3.01, 16.15, 34.08], [0.65, 16.14, 31.85], [2.95, 14.47, 31.77], [0.7, 19.41, 31.66], [2.5, 0.09, 28.84], [0.72, 17.68, 29.59], [3.12, 16.25, 29.66], [0.55, 9.66, 50.34], [2.89, 7.99, 50.17], [0.62, 12.9, 50.45], [2.95, 12.88, 48.03], [0.58, 11.25, 48.05], [2.92, 9.68, 48.03], [0.55, 9.66, 45.71], [2.89, 8.05, 45.71], [0.61, 12.91, 45.71], [2.85, 6.42, 43.38], [0.59, 11.29, 43.38], [2.91, 9.67, 43.38], [0.55, 9.66, 41.06], [2.89, 8.05, 41.06], [0.61, 12.91, 41.06], [2.95, 12.9, 38.73], [0.59, 11.29, 38.73], [2.91, 9.67, 38.73], [0.55, 9.66, 36.4], [2.89, 8.05, 36.4], [0.51, 6.43, 36.4], [2.95, 12.9, 34.08], [0.59, 11.29, 34.08], [2.91, 9.67, 34.08], [0.55, 9.63, 31.82], [2.91, 7.93, 31.72], [0.57, 12.97, 31.72], [2.76, 13.14, 29.04], [0.47, 11.53, 29.58], [2.89, 9.98, 29.9], [0.45, 3.18, 50.34], [2.79, 1.51, 50.17], [0.52, 6.42, 50.45], [2.85, 6.4, 48.03], [0.48, 4.77, 48.05], [2.82, 3.2, 48.03], [0.45, 3.18, 45.71], [2.79, 1.57, 45.71], [0.51, 6.43, 45.71], [3.05, 19.38, 43.38], [0.49, 4.81, 43.38], [2.81, 3.19, 43.38], [0.45, 3.18, 41.06], [2.79, 1.57, 41.06], [0.51, 6.43, 41.06], [2.85, 6.42, 38.73], [0.49, 4.81, 38.73], [2.81, 3.19, 38.73], [0.45, 3.18, 36.4], [2.79, 1.57, 36.4], [0.71, 19.39, 36.4], [2.85, 6.42, 34.08], [0.49, 4.81, 34.08], [2.81, 3.19, 34.08], [0.43, 3.15, 31.82], [2.76, 1.48, 31.72], [0.57, 6.43, 31.63], [3.14, 6.55, 28.86], [0.52, 4.64, 29.54], [2.79, 3.24, 29.62]], "largest_force_eV_per_A": 0.06}, "run_times": ["structure search with the learned potential PET-MAD and D3 (255 atoms): 842 s on 16 vCPUs (AMD EPYC).", "r²SCAN+rVV10 potentials and edges of a bulk crystal in our DFT code, 2 runs (3 to 11 atoms): 6 to 7 s each on 16 vCPUs (AMD EPYC).", "HSE06 band edges of a bulk crystal in our DFT code, 2 runs (3 to 11 atoms): 8 to 9 s each on 16 vCPUs (AMD EPYC).", "r²SCAN+rVV10 relaxation of a slab in our DFT code, 3 runs (90 to 255 atoms): 216 to 2,654 s each on 16 vCPUs (AMD EPYC, Intel Xeon).", "r²SCAN+rVV10 single point of a slab in our DFT code (255 atoms): 372 s on 60 vCPUs (AMD EPYC).", "r²SCAN+rVV10 single point of a slab in our DFT code, 2 runs (90 to 165 atoms): 111 to 178 s each on 16 vCPUs (AMD EPYC, Intel Xeon)."]}